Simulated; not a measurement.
{"series": "Tensile strength of grain boundaries of Cu (fcc) with W", "what_changes": "the boundary, and with it the coverage", "about": "These values are gathered from the members' own records, and the series may have further members that aren't given here. A pair of members is compared in the methods that have both. The methods disagree on it if two put it in opposite orders, each by more than any stated margin, and it's otherwise too close to tell if one is within that margin. Signs are counted likewise. A percentage is null where the mean size is within the margin. Agreement between methods doesn't show that they're right.", "quantities": [{"quantity": "the ideal tensile strength, in GPa", "methods_and_checks": ["Plane-wave PAW DFT in VASP 6.6.1 (our patched build, which its runs name), at 0 K, without vibrations or spin–orbit coupling. A periodic bicrystal is stretched along its boundaries' normal, with its width held at the bulk's and no shear strain, and its atoms are relaxed at each step. The strength is the highest normal stress on that path. r²SCAN, PBEsol and RPBE each have a path of their own, on their own lattice and with their own random shaking. The cell is too small for a crack or a dislocation to start locally, so this is an ideal strength, far above a real one. In our tests, other shaking and a finer k-mesh changed 15 strengths of six boundaries by a median 2%, but one by over 10% (Cu with Bi), and moved Cu's stresses before the peak by up to 9% of its strength, and Al's by about 5%. Merely rerunning an Ir boundary that rearranges changed its strength by up to 12%. Doubling the cell's narrow side lowered the strength of Mo's Σ5 (310) by 11%, and made the Σ3 (111) of Mo and W give way sooner too, but didn't change that of NiAl's Σ5 (310). A second code, our DFT code, with the unstretched cell's height and shear relaxed, gave seven r²SCAN strengths from 5% lower to 0.5% higher. This sort passed its lab check, of the sign of a guest's effect in metals, but with no margin. By the median of two or three boundaries, r²SCAN had the right sign for 36 of 37 pairs of guest and metal that mechanical tests find embrittled, and for 4 of 6 that they find strengthened. Three of those six changes are within 2% of zero, and it wrongly has Th weaken Ir by about 30%. Two more pairs had too few values. Most of the measurements are loose, and the strengths' sizes are unchecked."], "members": [{"member": "Σ5 (210)[001] symmetric tilt boundary, at 7.0 atoms per nm²", "r²SCAN": 22.1, "PBEsol": 23.0, "RPBE": 16.6}, {"member": "Σ5 (310)[001] symmetric tilt boundary, at 4.9 atoms per nm²", "r²SCAN": 21.9, "PBEsol": 23.5, "RPBE": 16.6}], "agreement": {"margin": 1.2, "all methods": {"on_each_member's_sign": {"agree": 2, "disagree": 0}, "on_each_pair's_order": {"agree": 0, "disagree": 0, "too_close_to_tell": 1}}, "PBEsol against r²SCAN": {"on_each_member's_sign": {"agree": 2, "disagree": 0}, "on_each_pair's_order": {"agree": 0, "disagree": 0, "too_close_to_tell": 1}, "mean_difference": 1.25, "mean_absolute_difference_as_percent_of_the_mean_size": 5.7, "mean_absolute_difference_in_changes_between_members_as_percent_of_their_mean_size": null}, "RPBE against r²SCAN": {"on_each_member's_sign": {"agree": 2, "disagree": 0}, "on_each_pair's_order": {"agree": 0, "disagree": 0, "too_close_to_tell": 1}, "mean_difference": -5.4, "mean_absolute_difference_as_percent_of_the_mean_size": 24.5, "mean_absolute_difference_in_changes_between_members_as_percent_of_their_mean_size": null}}}, {"quantity": "its change from that of the clean boundary, in per cent", "methods_and_checks": ["Plane-wave PAW DFT in VASP 6.6.1 (our patched build, which its runs name), at 0 K, without vibrations or spin–orbit coupling. A periodic bicrystal is stretched along its boundaries' normal, with its width held at the bulk's and no shear strain, and its atoms are relaxed at each step. The strength is the highest normal stress on that path. r²SCAN, PBEsol and RPBE each have a path of their own, on their own lattice and with their own random shaking. The cell is too small for a crack or a dislocation to start locally, so this is an ideal strength, far above a real one. In our tests, other shaking and a finer k-mesh changed 15 strengths of six boundaries by a median 2%, but one by over 10% (Cu with Bi), and moved Cu's stresses before the peak by up to 9% of its strength, and Al's by about 5%. Merely rerunning an Ir boundary that rearranges changed its strength by up to 12%. Doubling the cell's narrow side lowered the strength of Mo's Σ5 (310) by 11%, and made the Σ3 (111) of Mo and W give way sooner too, but didn't change that of NiAl's Σ5 (310). A second code, our DFT code, with the unstretched cell's height and shear relaxed, gave seven r²SCAN strengths from 5% lower to 0.5% higher. This sort passed its lab check, of the sign of a guest's effect in metals, but with no margin. By the median of two or three boundaries, r²SCAN had the right sign for 36 of 37 pairs of guest and metal that mechanical tests find embrittled, and for 4 of 6 that they find strengthened. Three of those six changes are within 2% of zero, and it wrongly has Th weaken Ir by about 30%. Two more pairs had too few values. Most of the measurements are loose, and the strengths' sizes are unchecked."], "members": [{"member": "Σ5 (210)[001] symmetric tilt boundary, at 7.0 atoms per nm²", "r²SCAN": 15.2, "PBEsol": 7.4, "RPBE": 12.1}, {"member": "Σ5 (310)[001] symmetric tilt boundary, at 4.9 atoms per nm²", "r²SCAN": 25.3, "PBEsol": 26.5, "RPBE": 29.8}], "agreement": {"margin": 10.0, "all methods": {"on_each_member's_sign": {"agree": 1, "disagree": 0, "too_close_to_tell": 1}, "on_each_pair's_order": {"agree": 1, "disagree": 0}}, "PBEsol against r²SCAN": {"on_each_member's_sign": {"agree": 1, "disagree": 0, "too_close_to_tell": 1}, "on_each_pair's_order": {"agree": 1, "disagree": 0}, "mean_difference": -3.3, "mean_absolute_difference_as_percent_of_the_mean_size": 22.2, "mean_absolute_difference_in_changes_between_members_as_percent_of_their_mean_size": 89.1}, "RPBE against r²SCAN": {"on_each_member's_sign": {"agree": 2, "disagree": 0}, "on_each_pair's_order": {"agree": 1, "disagree": 0}, "mean_difference": 0.7, "mean_absolute_difference_as_percent_of_the_mean_size": 18.8, "mean_absolute_difference_in_changes_between_members_as_percent_of_their_mean_size": 75.2}}}]}